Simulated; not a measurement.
{"property": "ideal shear strength", "host": "W5Si3", "host_structure": "W5Si3-type", "load": "shear on (1 1 0) along [0 0 1]", "series": ["Ideal strengths of W5Si3-type W5Si3", "The ideal strength of W5Si3-type crystals in shear on (1 1 0) along [0 0 1]"], "definition": "The crystal's (1 1 0) planes, whose normal is z, are sheared evenly towards [0 0 1], which is x, with its atoms and the other five stresses relaxed. The ideal strength is the first peak of the true stress against the engineering strain, along a path that keeps the cell's periodicity and the symmetry that the load leaves. It is an upper bound for a crystal with no defects, and real ones usually fail far below it.", "method": "r²SCAN, PBEsol and RPBE each relaxed the crystal and followed its own path, in VASP 6.6.1 (a patched build), in a cell of 16 atoms with 375 k-points and Methfessel–Paxton smearing of 0.2 eV. All values are from plane waves to 600 eV and the PAW datasets W_sv_GW and Si. Stresses were corrected for the basis's Pulay stress. An optimiser of ours relaxed whatever the load's symmetry leaves free, until what was left should change the stress by about 1% or 0.02 GPa, though a point, even the peak, can be some 6% high where the crystal is about to give way. The highest point was then nudged, within that symmetry, and relaxed again more tightly. A fall of under 2% or 0.12 GPa isn't counted as a peak. The peak is the highest calculated point, so its strain can be off by half a step, and its stress can be about 2% low. The runs had no spin, and at the highest stress a start from parallel moments found no lower state. r²SCAN's path was tested near its highest stress, and further back if it was unstable there. The test took the phonons by finite displacements (Phonopy), at Γ alone, and long waves in every direction from the elastic constants under that stress. It misses instabilities at other wavevectors, and any that has healed by that strain. Wavevectors are in the conventional cell's reciprocal vectors. There is no spin–orbit coupling, zero-point motion or temperature.", "known_errors": "On the cases calculated so far, the main method missed its check against published measurements, most of them taken from abstracts or at second hand: a crystal's lowest limit in shear differed from the stress at an indenter's first pop-in by 38% (1.9 GPa) at the median of 22 crystals, and was the higher in 12, and the order was right in 83% of the pairs whose measurements differ by over 30%. In a sample of cases, a finer k-mesh with less smearing moved most peaks by under 1%, but several metals' by up to 7%. Where a curve pauses, the mesh can also decide whether that pause counts as the first peak, and so change the value severalfold. Single points in a second code, our DFT code, on the same structures gave most peak stresses within 2%, and all over 1 GPa within 6%. A metal's first slope is less certain than its peak. ", "peak_stress_GPa": {"r2SCAN": 16.8, "PBEsol": 15.8, "RPBE": 14.5}, "agreement": "The methods span 2.3 GPa, or 15% of their mean size.", "strain_at_the_peak_percent": {"r2SCAN": 25.5, "PBEsol": 24.5, "RPBE": 25.6}, "how_the_path_ends": {"r2SCAN, PBEsol and RPBE": "The stress passes through a smooth peak."}, "earlier_instability": "In r²SCAN no tested phonon or long wave is clearly unstable at a strain of 24.5%, where the stress is 100% of its highest.", "peak_stress_over_modulus_under_this_load_r2SCAN": 0.147, "unstrained_crystal": {"space_group": "I4/mcm (140)", "conventional_cell_to_which_the_indices_refer": {"r2SCAN": {"a_ang": 9.614, "c_ang": 4.937}, "PBEsol": {"a_ang": 9.599, "c_ang": 4.927}, "RPBE": {"a_ang": 9.704, "c_ang": 4.996}}, "modulus_under_this_load_from_the_elastic_constants_r2SCAN_GPa": 115, "the_same_from_a_parabola_through_the_path's_first_three_points_r2SCAN_GPa": 115, "structure_r2SCAN": {"cell_ang": [[2.469, -6.798, 0.0], [2.469, 6.798, 0.0], [-2.469, 0.0, 6.798]], "atoms_ang": ["W 1.234 -3.399 3.399", "W 1.234 3.399 3.399", "W 0.000 -1.007 2.034", "W 2.469 1.007 4.764", "W 0.000 4.764 5.791", "W 2.469 -4.764 1.007", "W 2.469 -2.034 1.007", "W 0.000 2.034 5.791", "W 2.469 1.007 2.034", "W 0.000 -1.007 4.764", "Si 1.234 0.000 0.000", "Si 3.703 0.000 0.000", "Si 0.000 -3.399 5.681", "Si 2.469 3.399 1.117", "Si 0.000 1.117 3.399", "Si 2.469 -1.117 3.399"]}}, "path_r2SCAN": {"columns": ["strain_percent", "stress_GPa", "energy_meV_per_atom", "volume_change_percent", "strain_along_z_percent", "the_W–Si_bond_that_stretches_most_ang"], "rows": ["0.0 | 0.0 | 0.0 | 0.0 | 0.0 | 2.583", "1.4 | 1.6 | 1.0 | 0.0 | 0.0 | 2.597", "3.5 | 3.99 | 6.2 | 0.1 | 0.1 | 2.62", "7.0 | 7.77 | 24.6 | 0.3 | 0.3 | 2.665", "10.5 | 11.1 | 54.0 | 0.6 | 0.7 | 2.721", "14.0 | 13.7 | 92.5 | 1.1 | 1.3 | 2.788", "17.5 | 14.6 | 136.1 | 1.7 | 2.2 | 2.874", "21.0 | 15.6 | 181.6 | 2.4 | 3.2 | 2.968", "24.5 | 16.7 | 231.5 | 3.1 | 4.3 | 3.07", "25.5 | 16.8 | 246.6 | 3.4 | 4.8 | 3.108", "26.2 | 16.8 | 257.9 | 3.5 | 5.1 | 3.136", "27.1 | 16.5 | 271.4 | 3.8 | 5.7 | 3.181", "28.0 | -0.93 | 258.6 | 4.9 | 11.9 | 3.59"]}, "tests_of_stability_r2SCAN": {"columns": ["strain_percent", "lowest_phonon", "stiffness_of_the_softest_long_wave_GPa"], "rows": ["24.5 | 0.83 THz at Γ | 20.0"]}, "path_PBEsol_strain_percent_and_stress_GPa": "0.0 0.0; 1.4 1.54; 3.5 3.84; 7.0 7.47; 10.5 10.6; 14.0 12.9; 17.5 13.6; 21.0 14.9; 24.5 15.8; 26.2 15.8; 28.0 -0.71", "path_RPBE_strain_percent_and_stress_GPa": "0.0 0.0; 1.4 1.38; 3.5 3.44; 7.0 6.71; 10.5 9.53; 14.0 11.5; 15.8 11.8; 17.5 12.1; 21.0 13.3; 24.5 14.4; 25.6 14.5; 26.2 14.4; 27.1 14.2; 28.0 -0.71", "at_the_highest_stress_r2SCAN": {"space_group": "C2/m (12)", "stresses_xx_yy_zz_yz_xz_xy_GPa_tension_positive": [0.0, 0.01, 0.0, 0.0, 16.8, 0.0], "bonds_in_the_cell_with_their_lengths_unstrained_and_here_ang": ["4 W–Si: 2.58 to 3.11", "2 W–Si: 2.59 to 3.09", "4 W–Si: 2.53 to 2.73", "4 W–Si: 2.82 to 3.04", "4 W–Si: 2.58 to 2.78", "4 W–W: 2.86 to 3.06", "4 W–W: 3.02 to 3.14", "16 more sets", "4 W–Si: 2.58 to 2.44", "4 W–W: 2.86 to 2.69", "4 W–W: 3.02 to 2.82"], "new_neighbours_ang": ["1 Si–Si: 2.62", "2 W–W: 2.82"], "structure": {"cell_ang": [[2.497, -6.632, 0.0], [2.497, 6.632, 0.0], [-0.763, 0.0, 7.123]], "atoms_ang": ["W 2.111 -3.316 3.673", "W 2.119 3.316 3.450", "W 0.654 -1.008 2.190", "W 3.576 1.008 4.933", "W 1.291 4.645 5.967", "W 2.939 -4.645 1.156", "W 2.939 -1.987 1.156", "W 1.291 1.987 5.967", "W 3.151 1.008 2.190", "W 1.079 -1.008 4.933", "Si 1.248 -0.107 0.000", "Si 3.745 0.107 0.000", "Si 1.265 -3.316 6.070", "Si 2.965 3.316 1.053", "Si 0.867 1.091 3.561", "Si 3.363 -1.091 3.561"]}}, "run_times": ["r²SCAN relaxation of the crystal, in VASP (16 atoms): 1,247 s on 32 vCPUs (AMD EPYC).", "r²SCAN relaxations along the path, in VASP, 7 runs (16 atoms): 1,297 to 6,573 s each on 32 vCPUs (AMD EPYC, Intel Xeon).", "r²SCAN single point at the peak, and a trial of moments, in VASP (16 atoms): 1,452 s on 32 vCPUs (AMD EPYC).", "r²SCAN phonons and stiffness of the unstrained crystal, in VASP (32 atoms): 10,341 s on 32 vCPUs (AMD EPYC).", "r²SCAN phonons and stiffness of the strained crystal, in VASP (16 atoms): 15,672 s on 32 vCPUs (AMD EPYC).", "PBEsol relaxation of the crystal, in VASP (16 atoms): 381 s on 32 vCPUs (AMD EPYC).", "PBEsol relaxations along the path, in VASP, 4 runs (16 atoms): 1,245 to 3,600 s each on 32 vCPUs (AMD EPYC).", "RPBE relaxation of the crystal, in VASP (16 atoms): 352 s on 32 vCPUs (AMD EPYC).", "RPBE relaxations along the path, in VASP, 5 runs (16 atoms): 964 to 3,414 s each on 32 vCPUs (AMD EPYC, Intel Xeon)."]}